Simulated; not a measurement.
{"material": "Fd-3m YPt₂(111) on P-3m1 GeSb₄Te₇(0001)", "family": "metals on semiconductors and insulators", "design": {"substrate": "GeSb4Te7", "film": "YPt2", "fit": 1}, "method": "Our DFT code. r²SCAN+rVV10 with PAW at 480 eV and a dipole correction, on two stoichiometric slabs that meet at one interface, in vacuum. A metal's slab is about 12 Å thick, and another's about 18 to 22 Å, or less in the densest crystals. The learned potential PET-MAD, with D3, thins the strained film, relaxes each slab's far face, and searches the placings of a few stored endings. It moves a magnetic metal, and some other magnets, only as a whole, and those thin as a usual metal does. For up to three pairs of endings, DFT then relaxes up to 6 Å on each side of the interface, with the rest of the film rigid, and the same atoms of each slab alone. The values are those of the pair with the highest work of separation less the cost of its two cuts, which is the potential's less what the bare slabs gain in DFT. Band edges are the unstrained bulk crystals' in HSE06, plus spin–orbit shifts from r²SCAN in VASP where an element is as heavy as Cu (in a magnet, only with Se, Br, Te or I). They are lined up by the atoms' potentials in each slab's middle, and followed to the interface along any field there. Where a metal's carriers enter r²SCAN's own bands, they are read just behind the relaxed atoms. The crystals were relaxed once beforehand in VASP's r²SCAN+rVV10, and PET-MAD ranked their faces.", "check_against_measurements": {"summary": "The barriers were compared with published measurements on 249 pairs, whatever face was measured and with a pair's two barriers related by its measured gap, and were 0.45 eV off for electrons and 0.53 for holes (root mean square), with the largest misses on wide gaps. Their differences between two substrates under one metal beat predicting none, though for electrons only narrowly without the gaps of over 5 eV, but those between two metals on one substrate didn't: they were 0.44 eV off against 0.38, though 70% of those measured at 0.2 eV or more had the right sign. The works were compared with those of 62 pairs, mostly from liquid drops on ceramics or glass and then raised by 28% (the median by which the solid metals' calculated surface energies exceed their liquids' measured surface tensions), and were 0.76 J/m² too high on average, most of all on nitrides, SiC and diamond, and their differences were worse than predicting none (1.04 against 0.54 J/m²). The dipole is unchecked. Where two metals' barriers were calculated to differ by 0.65 eV or more, the measured difference was typically a third of that, so a ranking of metals is the calculation's, and may not hold in real contacts. The 25 electron barriers that were calculated at 0.6 eV or less, with 1.5 eV or more for holes, were 0.5 eV too low on average. About a fifth of the library was added after this comparison: most of its magnets, ordered alloys and semimetals, every crystal of over 24 atoms, and those with Pr, Nd or a noble gas. Eleven electron barriers with those metals, seven of them Cr's, were then 0.77 eV off, or 0.43 without Cr on BN, which was 2.2 eV too low. Three more were stopped unfinished.", "properties": {"electron barrier": {"bar": "missed, with an error in a change of substrate of 0.63 eV, against a bar of 0.40 and 1.31 for predicting no change", "least_change_taken_as_resolved": "0.65 eV"}, "hole barrier": {"bar": "missed, with an error in a change of substrate of 0.80 eV, against a bar of 0.40 and 1.71 for predicting no change", "least_change_taken_as_resolved": "0.8 eV"}}, "failed": {"a barrier's change between two metals on one substrate": "an error of 0.44 eV, against a bar of 0.40 and 0.38 for predicting no change", "work of separation": "an error in a change of 1.04 J/m², against a bar of 0.45 and 0.54 for predicting no change"}}, "known_limit": "Against measurements of liquid metals on crystals with a gap, this method's works of separation did worse than predicting no change. They are those of ideal, clean faces, and can be many times the measured ones, above all on diamond, SiC and nitrides.", "no_result": "The band edges of bulk GeSb₄Te₇ couldn't be calculated, so no DFT was run on the interface. The electrons did not reach self-consistency.", "run_times": ["r²SCAN+rVV10 potentials and edges of a bulk crystal in our DFT code (12 atoms): 17 s on 16 vCPUs (AMD EPYC).", "HSE06 band edges of a bulk crystal in our DFT code (12 atoms): 36 s on 16 vCPUs (AMD EPYC).", "a step, with no result: 393 s on 16 vCPUs (AMD EPYC).", "structure search with the learned potential PET-MAD and D3 (156 atoms): 388 s on 16 vCPUs (Intel Xeon)."]}